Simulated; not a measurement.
{"material": "I4/mcm Co₂B(110) on P-3m1 Li₂CeN₂(0001)", "family": "metals on semiconductors and insulators", "design": {"substrate": "Li2CeN2", "film": "Co2B", "fit": 1}, "method": "Our DFT code. r²SCAN+rVV10 with PAW at 480 eV and a dipole correction, on two stoichiometric slabs that meet at one interface, in vacuum. A metal's slab is about 12 Å thick, and another's about 18 to 22 Å, or less in the densest crystals. The learned potential PET-MAD, with D3, thins the strained film, relaxes each slab's far face, and searches the placings of a few stored endings. It moves a magnetic metal, and some other magnets, only as a whole, and those thin as a usual metal does. For up to three pairs of endings, DFT then relaxes up to 6 Å on each side of the interface, with the rest of the film rigid, and the same atoms of each slab alone. The values are those of the pair with the highest work of separation less the cost of its two cuts, which is the potential's less what the bare slabs gain in DFT. Band edges are the unstrained bulk crystals' in HSE06, plus spin–orbit shifts from r²SCAN in VASP where an element is as heavy as Cu (in a magnet, only with Se, Br, Te or I). They are lined up by the atoms' potentials in each slab's middle, and followed to the interface along any field there. Where a metal's carriers enter r²SCAN's own bands, they are read just behind the relaxed atoms. The crystals were relaxed once beforehand in VASP's r²SCAN+rVV10, and PET-MAD ranked their faces.", "check_against_measurements": {"summary": "The barriers were compared with published measurements on 249 pairs, whatever face was measured and with a pair's two barriers related by its measured gap, and were 0.45 eV off for electrons and 0.53 for holes (root mean square), with the largest misses on wide gaps. Their differences between two substrates under one metal beat predicting none, though for electrons only narrowly without the gaps of over 5 eV, but those between two metals on one substrate didn't: they were 0.44 eV off against 0.38, though 70% of those measured at 0.2 eV or more had the right sign. The works were compared with those of 62 pairs, mostly from liquid drops on ceramics or glass and then raised by 28% (the median by which the solid metals' calculated surface energies exceed their liquids' measured surface tensions), and were 0.76 J/m² too high on average, most of all on nitrides, SiC and diamond, and their differences were worse than predicting none (1.04 against 0.54 J/m²). The dipole is unchecked. Where two metals' barriers were calculated to differ by 0.65 eV or more, the measured difference was typically a third of that, so a ranking of metals is the calculation's, and may not hold in real contacts. The 25 electron barriers that were calculated at 0.6 eV or less, with 1.5 eV or more for holes, were 0.5 eV too low on average. About a fifth of the library was added after this comparison: most of its magnets, ordered alloys and semimetals, every crystal of over 24 atoms, and those with Pr, Nd or a noble gas. Eleven electron barriers with those metals, seven of them Cr's, were then 0.77 eV off, or 0.43 without Cr on BN, which was 2.2 eV too low. Three more were stopped unfinished.", "properties": {"electron barrier": {"bar": "missed, with an error in a change of substrate of 0.63 eV, against a bar of 0.40 and 1.31 for predicting no change", "least_change_taken_as_resolved": "0.65 eV"}, "hole barrier": {"bar": "missed, with an error in a change of substrate of 0.80 eV, against a bar of 0.40 and 1.71 for predicting no change", "least_change_taken_as_resolved": "0.8 eV"}}, "failed": {"a barrier's change between two metals on one substrate": "an error of 0.44 eV, against a bar of 0.40 and 0.38 for predicting no change", "work of separation": "an error in a change of 1.04 J/m², against a bar of 0.45 and 0.54 for predicting no change"}}, "known_limit": "Against measurements of liquid metals on crystals with a gap, this method's works of separation did worse than predicting no change. They are those of ideal, clean faces, and can be many times the measured ones, above all on diamond, SiC and nitrides.", "no_result": "The electrons did not reach self-consistency.", "run_times": ["structure search with the learned potential PET-MAD and D3 (172 atoms): 405 s on 16 vCPUs (AMD EPYC).", "r²SCAN+rVV10 potentials and edges of a bulk crystal in our DFT code (5 atoms): 5 s on 16 vCPUs (Intel Xeon).", "HSE06 band edges of a bulk crystal in our DFT code (5 atoms): 19 s on 16 vCPUs (AMD EPYC).", "r²SCAN+rVV10 relaxation of a slab in our DFT code, 2 runs (100 to 172 atoms): 2,132 to 28,454 s each on 16 vCPUs (Intel Xeon).", "r²SCAN+rVV10 relaxation of a slab in our DFT code, 2 runs (72 atoms): 1,318 to 1,446 s each on 16 vCPUs (Intel Xeon).", "r²SCAN+rVV10 single point of a slab in our DFT code, 2 runs (72 atoms): 448 to 1,156 s each on 16 vCPUs (Intel Xeon).", "r²SCAN+rVV10 single point of a slab in our DFT code (100 atoms): 2,163 s on 16 vCPUs (Intel Xeon)."]}